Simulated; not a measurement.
{"material": "Fm-3m ScB₁₂(110) on I-43d Th₃Sb₄(110)", "family": "metals on semiconductors and insulators", "design": {"substrate": "Th3Sb4", "film": "ScB12", "fit": 1}, "method": "One abrupt interface between two stoichiometric slabs in vacuum, at 0 K, with the film strained to the substrate. Indices are on the axes of each space group's standard setting. Each crystal was relaxed beforehand in r²SCAN+rVV10 in VASP. The learned potential PET-MAD ranked its faces and endings, and with D3 chose the arrangement, and but for magnetic metals and some other magnets set the film's thinning and inner displacements and each slab's far face, which DFT holds as they are. r²SCAN+rVV10 in our DFT code (PAW, 480 eV, dipole correction) relaxed up to 6 Å on each side of the interface, and the same atoms of each slab alone, for up to three pairs of endings. The values are those of the pair with the highest work of separation less the cost of its two cuts, which is the potential's less what the bare slabs gain in DFT. Band edges are those of the unstrained bulk crystals in HSE06, plus any spin–orbit shift from r²SCAN in VASP, lined up by the atoms' potentials in each slab's middle, and followed to the interface along any field there.", "check_against_measurements": {"summary": "The barriers were compared with published measurements on 249 pairs, whatever face was measured and with a pair's two barriers related by its measured gap, and were 0.45 eV off for electrons and 0.53 for holes (root mean square), with the largest misses on wide gaps. Their differences between two substrates under one metal beat predicting none, though for electrons only narrowly without the gaps of over 5 eV, but those between two metals on one substrate didn't: they were 0.44 eV off against 0.38, though 70% of those measured at 0.2 eV or more had the right sign. The works were compared with those of 62 pairs, mostly from liquid drops on ceramics or glass and then raised by 28% (the median by which the solid metals' calculated surface energies exceed their liquids' measured surface tensions), and were 0.76 J/m² too high on average, most of all on nitrides, SiC and diamond, and their differences were worse than predicting none (1.04 against 0.54 J/m²). The dipole is unchecked. Where two metals' barriers were calculated to differ by 0.65 eV or more, the measured difference was typically a third of that, so a ranking of metals is the calculation's, and may not hold in real contacts. The 25 electron barriers that were calculated at 0.6 eV or less, with 1.5 eV or more for holes, were 0.5 eV too low on average. About a fifth of the library was added after this comparison: most of its magnets, ordered alloys and semimetals, every crystal of over 24 atoms, and those with Pr, Nd or a noble gas. Eleven electron barriers with those metals, seven of them Cr's, were then 0.77 eV off, or 0.43 without Cr on BN, which was 2.2 eV too low. Three more were stopped unfinished.", "properties": {"electron barrier": {"bar": "missed, with an error in a change of substrate of 0.63 eV, against a bar of 0.40 and 1.31 for predicting no change", "least_change_taken_as_resolved": "0.65 eV"}, "hole barrier": {"bar": "missed, with an error in a change of substrate of 0.80 eV, against a bar of 0.40 and 1.71 for predicting no change", "least_change_taken_as_resolved": "0.8 eV"}}, "failed": {"a barrier's change between two metals on one substrate": "an error of 0.44 eV, against a bar of 0.40 and 0.38 for predicting no change", "work of separation": "an error in a change of 1.04 J/m², against a bar of 0.45 and 0.54 for predicting no change"}}, "known_limit": "Against measurements of liquid metals on crystals with a gap, this method's works of separation did worse than predicting no change. They are those of ideal, clean faces, and can be many times the measured ones, above all on diamond, SiC and nitrides.", "warnings": ["Nothing tests how far the two crystals would react in time, or whether this interface could be grown. Other faces, endings or oxygen contents can give very different values."], "caution": "Some of these results are doubtful; see the notes after them.", "substrate": {"formula": "Th3Sb4", "space_group": "I-43d", "lattice_lengths_A": [9.432, 9.432, 9.432], "face": "(110)", "cells_in_the_ending": 1, "outer_planes_before_relaxing": "Sb, ThSb at 0.9 Å, Th at 1.7 Å, ThSb at 2.4 Å (the cut goes through a plane of Sb₂, and leaves it partly filled, with Sb)", "on_the_relaxed_bare_face": "each element's outermost atom lies at a depth of 0.0 Å for Sb and 1.0 Å for Th", "hse06_gap_eV": 0.14, "r2scan_rvv10_gap_without_spin_orbit_coupling_eV": 0.24, "spin_orbit_coupling_included": true, "bare_ionisation_energy_eV": 4.6, "bare_electron_affinity_eV": 4.47}, "film": {"formula": "ScB12", "space_group": "Fm-3m", "lattice_lengths_A": [7.398, 7.398, 7.398], "face": "(110)", "cells_in_the_ending": 1, "outer_planes_before_relaxing": "ScB₂, B₅ at 0.9 Å, B₅ at 1.7 Å, ScB₂ at 2.6 Å", "on_the_relaxed_bare_face": "each element's outermost atom lies at a depth of 0.0 Å for Sc and 0.1 Å for B", "note": "The lattice lengths are the unstrained crystal's, and the bare levels the strained film's.", "bare_work_function_eV": 4.42}, "fit": "3 cells of ScB₁₂(110) on 2 of Th₃Sb₄(110), with [1-1-2] along [001], in 125.8 Å² and 254 atoms; the film is strained by +4.1% and +4.1% in the plane and −1.2% along its normal", "values": {"electron_barrier_eV": -0.16, "hole_barrier_eV": 0.3, "work_of_separation_J_per_m2": 2.48, "shortest_distance_across_A": 2.26, "interface_dipole_eV": 0.12}, "standard_errors": {"electron_barrier_eV": 0.2, "hole_barrier_eV": 0.2, "interface_dipole_eV": 0.2}, "definitions": {"electron_barrier_eV": "The substrate's conduction edge less the Fermi level.", "hole_barrier_eV": "The Fermi level less the substrate's valence edge.", "work_of_separation_J_per_m2": "The energy to part the interface into two relaxed slabs, with the film still strained.", "shortest_distance_across_A": "The shortest distance between an atom of the substrate and one of the film.", "interface_dipole_eV": "How far joining raises the film's levels against the substrate's, from where a common vacuum level puts them.", "standard_errors": "Rough allowances for tied endings, a field in a slab, charge in r²SCAN's bands or a semimetal's gap on the k-mesh. They aren't statistical, and leave out the method's own error."}, "search": ["the learned potential PET-MAD, with D3's dispersion, relaxed 64 placings of 2 pairs of endings, and has a work of separation of 2.53 J/m² for this one", "Th₃Sb₄ ends, before relaxing and in one cell of its face, in Sb, ThSb at 0.9 Å, Th at 1.7 Å, ThSb at 2.4 Å (the cut goes through a plane of Sb₂, and leaves it partly filled, with Sb)", "ScB₁₂ ends, before relaxing and in one cell of its face, in ScB₂, B₅ at 0.9 Å, B₅ at 1.7 Å, ScB₂ at 2.6 Å"], "other_endings": ["in the same DFT with ScB₁₂ ending in B₅, B₅ at 0.9 Å, ScB₂ at 1.8 Å, B₅ at 2.6 Å, which ranks 0.49 J/m² behind: electron barrier −0.20 eV, hole barrier 0.33 eV, dipole +0.67 eV and work of separation 1.90 J/m², with a bare work function of 4.94 eV for ScB₁₂ and B–Sb nearest across (its joined cell's furthest atom, of B, moved 0.82 Å; less sure, for charge in r²SCAN's own bands and a negative barrier)"], "bonding": "shortest distance across 2.26 Å (B–Sb, the film's atom first); contacts within 1.17 times their covalent radii and 0.7 Å of both atoms' shortest: B–Sb 4.8 per nm² at 2.26–2.59 Å, B–Th 15.9 per nm² at 2.47–3.13 Å, Sc–Sb 2.4 per nm² at 2.95–3.49 Å", "structure": {"cell_A": [[5.446, 7.701, 0.0], [-10.891, 7.701, 0.0], [0.0, 0.0, 48.0]], "symbols": "Sb Th Sb Th Sb Th Sb Sb Th Sb Th Sb Th Sb Sb Th Sb Th Sb Th Sb Sb Th Sb Th Sb Th Sb Sb Th Sb Th Sb Th Sb Sb Th Sb Th Sb Th Sb Sb Th Sb Th Sb Th Sb Sb Th Sb Th Sb Th Sb Sb Th Sb Th Sb Th Sb Sb Th Sb Th Sb Th Sb Sb Th Sb Th Sb Th Sb Sb Th Sb Th Sb Th Sb Sb Th Sb Th Sb Th Sb Sb Th Sb Th Sb Th Sb B B B B B B B B B B Sc B B B B B B B B B B B B Sc B B B B B B B B B B B B Sc B B B B B B B B B B B B Sc B B B B B B B B B B B B Sc B B B B B B B B B B B B Sc B B B B B B B B B B B B Sc B B B B B B B B B B B B Sc B B B B B B B B B B B B Sc B B B B B B B B B B B B Sc B B B B B B B B B B B B Sc B B B B B B B B B B B B Sc B B", "substrate_atoms": 98, "positions_from_the_learned_potential_A": [[-9.13, 7.89, 7.44], [1.97, 7.52, 8.48], [-4.89, 10.37, 8.33], [-2.17, 5.68, 9.25], [2.9, 4.56, 9.43], [0.72, 2.25, 9.75], [-8.09, 7.71, 10.86], [-4.01, 7.75, 10.81], [-6.14, 10.2, 11.49], [-0.88, 4.38, 11.8], [2.07, 5.74, 12.35], [1.8, 2.54, 12.99], [-2.04, 7.22, 13.22], [-5.01, 8.4, 14.05], [-6.37, 12.25, 14.05], [-0.68, 3.37, 14.88], [0.43, 6.39, 15.12], [-7.49, 9.63, 15.72], [0.43, 0.62, 16.32], [3.4, 6.26, 16.55], [-5.39, 11.55, 17.39], [1.42, 3.85, 17.39], [-0.68, 6.26, 18.22], [-6.37, 8.32, 18.45], [-0.68, 1.93, 19.05], [-6.37, 14.09, 19.66], [-7.49, 11.07, 19.89], [0.43, 4.55, 20.72], [-9.1, 8.4, 20.72], [2.04, 7.22, 21.55], [-5.01, 10.24, 21.79], [-2.04, 5.78, 22.39], [3.16, 4.47, 22.99], [0.68, 2.41, 23.22], [-8.11, 7.7, 24.06], [-4.03, 7.7, 24.06], [-6.13, 10.11, 24.89], [-0.96, 4.47, 25.06], [1.99, 5.75, 25.66], [-9.01, 10.21, 26.42], [-2.07, 7.21, 26.52], [-5.02, 8.41, 27.4], [-6.44, 12.3, 27.2], [-0.65, 3.37, 28.01], [0.46, 6.63, 28.43], [-7.47, 9.44, 29.34], [0.44, 0.71, 29.81], [3.4, 6.31, 29.63], [-5.45, 11.69, 30.22], [-0.96, 7.89, 7.44], [-6.19, 7.52, 8.48], [-2.17, 2.66, 8.33], [-4.89, 13.38, 9.25], [-5.27, 4.56, 9.43], [-2.01, 9.95, 9.75], [0.07, 7.71, 10.86], [4.16, 7.75, 10.81], [-3.42, 2.5, 11.49], [-3.61, 12.08, 11.8], [-6.1, 5.74, 12.35], [-0.93, 10.24, 12.99], [-4.76, 14.92, 13.22], [3.16, 8.4, 14.05], [-3.65, 4.55, 14.05], [-3.4, 11.07, 14.88], [-7.73, 6.39, 15.12], [0.68, 9.63, 15.72], [-2.29, 8.32, 16.32], [-4.76, 6.26, 16.55], [-2.67, 3.85, 17.39], [-1.3, 11.55, 17.39], [-3.4, 13.96, 18.22], [1.8, 8.32, 18.45], [-3.4, 9.63, 19.05], [-3.65, 6.39, 19.66], [0.68, 11.07, 19.89], [-2.29, 12.25, 20.72], [-0.93, 8.4, 20.72], [-6.13, 7.22, 21.55], [-2.29, 2.54, 21.79], [-4.76, 13.48, 22.39], [-5.01, 4.47, 22.99], [-2.04, 10.11, 23.22], [0.06, 7.7, 24.06], [4.14, 7.7, 24.06], [2.04, 10.11, 24.89], [-3.64, 12.22, 24.94], [-6.12, 5.73, 25.77], [-0.85, 10.18, 26.46], [-10.16, 7.25, 26.55], [3.21, 8.46, 27.3], [-3.7, 4.5, 27.53], [-3.54, 11.14, 27.81], [-7.84, 6.29, 28.53], [1.35, 9.61, 29.82], [-1.71, 10.37, 30.08], [-4.96, 6.4, 29.98], [-1.58, 5.51, 30.08], [-0.88, 6.05, 40.56], [1.48, 8.25, 40.2], [-5.86, 13.26, 40.46], [3.13, 8.87, 40.3], [2.05, 4.48, 40.49], [0.42, 6.86, 39.79], [-4.96, 14.6, 40.13], [-0.6, 0.85, 39.96], [0.48, 4.97, 40.18], [-7.28, 12.52, 40.15], [3.02, 6.79, 38.89], [-1.3, 7.21, 39.16], [-0.09, 3.79, 39.0], [-7.04, 11.84, 38.38], [-5.29, 14.45, 38.26], [0.12, 6.83, 38.07], [0.89, 5.24, 38.39], [-0.4, 0.77, 38.18], [-6.14, 13.19, 37.4], [0.97, 8.13, 37.31], [2.34, 4.75, 37.52], [3.56, 8.91, 37.45], [-0.66, 5.38, 37.38], [0.2, 2.94, 36.54], [3.22, 5.95, 36.59], [2.61, 7.63, 36.59], [-0.69, 5.4, 35.69], [1.17, 8.02, 35.59], [-6.17, 13.24, 35.62], [3.54, 8.93, 35.67], [2.29, 4.58, 35.74], [0.29, 6.74, 34.83], [-5.31, 14.48, 34.73], [-0.44, 0.77, 34.86], [0.86, 5.04, 34.84], [-7.1, 12.02, 34.76], [2.89, 6.84, 34.25], [-1.32, 7.18, 34.14], [-0.09, 3.73, 34.1], [-7.17, 12.2, 33.07], [-4.94, 14.43, 32.9], [0.12, 6.76, 33.06], [0.67, 4.95, 32.99], [-0.36, 0.74, 33.08], [-5.99, 13.18, 32.14], [0.93, 8.04, 32.21], [2.18, 4.49, 32.09], [3.66, 8.92, 32.19], [-0.8, 5.56, 32.22], [0.2, 2.89, 31.73], [3.17, 5.91, 32.07], [2.56, 7.62, 31.88], [-2.7, 11.19, 40.56], [-5.78, 5.69, 40.2], [-2.23, 2.99, 40.46], [-4.13, 6.3, 40.3], [0.24, 9.61, 40.49], [-1.4, 11.99, 39.79], [-1.33, 4.34, 40.13], [-2.42, 5.98, 39.96], [-1.33, 10.1, 40.18], [1.79, 9.96, 40.15], [-4.24, 4.22, 38.89], [-3.12, 12.35, 39.16], [-1.9, 8.92, 39.0], [2.03, 9.27, 38.38], [-1.66, 4.19, 38.26], [-1.7, 11.96, 38.07], [-0.92, 10.37, 38.39], [-2.21, 5.91, 38.18], [-2.51, 2.92, 37.4], [-6.29, 5.56, 37.31], [0.53, 9.88, 37.52], [-3.71, 6.34, 37.45], [-2.48, 10.52, 37.38], [-1.62, 8.07, 36.54], [-4.04, 3.38, 36.59], [-4.65, 5.06, 36.59], [-2.49, 10.56, 35.71], [-6.06, 5.49, 35.58], [-2.58, 2.94, 35.61], [-3.79, 6.35, 35.66], [0.51, 9.7, 35.75], [-1.5, 11.88, 34.86], [-1.73, 4.2, 34.78], [-2.28, 5.91, 34.95], [-0.95, 10.14, 34.94], [2.02, 9.33, 34.76], [-4.43, 4.16, 34.24], [-3.09, 12.32, 34.11], [-1.91, 8.86, 34.14], [2.04, 9.3, 33.03], [-1.45, 4.15, 33.01], [-1.61, 11.89, 33.1], [-1.04, 10.13, 33.19], [-2.24, 5.85, 33.21], [-2.31, 2.83, 32.14], [-6.16, 5.43, 32.25], [0.38, 9.65, 32.33], [-3.68, 6.32, 32.36], [-2.47, 10.63, 32.24], [-1.6, 8.01, 31.77], [-3.95, 3.25, 31.99], [-4.53, 4.83, 31.91], [-9.96, 8.62, 40.56], [-7.59, 10.82, 40.2], [-4.04, 8.12, 40.46], [-5.95, 11.44, 40.3], [-7.03, 7.04, 40.49], [-8.66, 9.42, 39.79], [-3.14, 9.47, 40.13], [-4.23, 11.12, 39.96], [-8.59, 7.54, 40.18], [-5.47, 7.39, 40.15], [-6.05, 9.36, 38.89], [0.51, 2.08, 39.16], [-3.72, 14.06, 39.0], [-5.23, 6.71, 38.38], [-3.48, 9.32, 38.26], [-8.96, 9.39, 38.07], [-8.18, 7.81, 38.39], [-4.03, 11.04, 38.18], [-4.33, 8.06, 37.4], [-8.11, 10.69, 37.31], [-6.73, 7.31, 37.52], [-5.52, 11.48, 37.45], [-9.74, 7.95, 37.38], [-3.44, 13.2, 36.54], [-5.85, 8.51, 36.59], [-6.46, 10.2, 36.59], [-9.74, 8.0, 35.65], [-7.86, 10.62, 35.56], [-4.37, 8.1, 35.64], [-5.59, 11.5, 35.66], [-6.78, 7.16, 35.71], [-8.74, 9.33, 34.79], [-3.52, 9.35, 34.8], [-4.06, 11.05, 34.93], [-8.19, 7.63, 34.79], [-5.28, 6.87, 34.74], [-6.06, 9.38, 34.14], [0.54, 2.05, 34.09], [-3.69, 13.99, 34.08], [-5.37, 7.04, 33.01], [-3.29, 9.27, 33.03], [-8.87, 9.34, 33.02], [-8.42, 7.44, 32.9], [-3.99, 11.01, 33.16], [-4.14, 7.99, 32.13], [-8.05, 10.62, 32.15], [-6.88, 7.0, 32.06], [-5.54, 11.41, 32.5], [-9.81, 8.19, 32.1], [-3.21, 12.99, 31.58], [-5.83, 8.39, 31.71], [-6.44, 10.05, 31.74]], "relaxed_positions_A": [[-9.13, 7.89, 7.44], [1.97, 7.52, 8.48], [-4.89, 10.37, 8.33], [-2.17, 5.68, 9.25], [2.9, 4.56, 9.43], [0.72, 2.25, 9.75], [-8.09, 7.71, 10.86], [-4.01, 7.75, 10.81], [-6.14, 10.2, 11.49], [-0.88, 4.38, 11.8], [2.07, 5.74, 12.35], [1.8, 2.54, 12.99], [-2.04, 7.22, 13.22], [-5.01, 8.4, 14.05], [-6.37, 12.25, 14.05], [-0.68, 3.37, 14.88], [0.43, 6.39, 15.12], [-7.49, 9.63, 15.72], [0.43, 0.62, 16.32], [3.4, 6.26, 16.55], [-5.39, 11.55, 17.39], [1.42, 3.85, 17.39], [-0.68, 6.26, 18.22], [-6.37, 8.32, 18.45], [-0.68, 1.93, 19.05], [-6.37, 14.09, 19.66], [-7.49, 11.07, 19.89], [0.43, 4.55, 20.72], [-9.1, 8.4, 20.72], [2.04, 7.22, 21.55], [-5.01, 10.24, 21.79], [-2.04, 5.78, 22.39], [3.16, 4.47, 22.99], [0.68, 2.41, 23.22], [-8.11, 7.7, 24.06], [-4.03, 7.7, 24.06], [-6.13, 10.11, 24.89], [-0.93, 4.49, 25.06], [2.02, 5.76, 25.7], [-9.01, 10.23, 26.44], [-2.01, 7.24, 26.52], [-4.96, 8.41, 27.48], [-6.43, 12.26, 27.27], [-0.7, 3.34, 27.99], [0.47, 6.61, 28.52], [-7.42, 9.44, 29.43], [0.48, 0.71, 29.92], [3.43, 6.29, 29.77], [-5.43, 11.63, 30.34], [-0.96, 7.89, 7.44], [-6.19, 7.52, 8.48], [-2.17, 2.66, 8.33], [-4.89, 13.38, 9.25], [-5.27, 4.56, 9.43], [-2.01, 9.95, 9.75], [0.07, 7.71, 10.86], [4.16, 7.75, 10.81], [-3.42, 2.5, 11.49], [-3.61, 12.08, 11.8], [-6.1, 5.74, 12.35], [-0.93, 10.24, 12.99], [-4.76, 14.92, 13.22], [3.16, 8.4, 14.05], [-3.65, 4.55, 14.05], [-3.4, 11.07, 14.88], [-7.73, 6.39, 15.12], [0.68, 9.63, 15.72], [-2.29, 8.32, 16.32], [-4.76, 6.26, 16.55], [-2.67, 3.85, 17.39], [-1.3, 11.55, 17.39], [-3.4, 13.96, 18.22], [1.8, 8.32, 18.45], [-3.4, 9.63, 19.05], [-3.65, 6.39, 19.66], [0.68, 11.07, 19.89], [-2.29, 12.25, 20.72], [-0.93, 8.4, 20.72], [-6.13, 7.22, 21.55], [-2.29, 2.54, 21.79], [-4.76, 13.48, 22.39], [-5.01, 4.47, 22.99], [-2.04, 10.11, 23.22], [0.06, 7.7, 24.06], [4.14, 7.7, 24.06], [2.04, 10.11, 24.89], [-3.63, 12.23, 25.0], [-6.07, 5.75, 25.79], [-0.87, 10.23, 26.36], [-10.15, 7.23, 26.55], [3.21, 8.39, 27.32], [-3.64, 4.52, 27.52], [-3.47, 11.16, 27.92], [-7.81, 6.34, 28.52], [1.64, 9.57, 30.15], [-1.55, 10.43, 30.19], [-4.98, 6.34, 30.1], [-1.52, 5.42, 30.22], [-0.86, 6.07, 40.69], [1.5, 8.27, 40.34], [-5.84, 13.27, 40.6], [3.15, 8.89, 40.43], [2.07, 4.49, 40.62], [0.44, 6.87, 39.92], [-4.94, 14.62, 40.27], [-0.58, 0.87, 40.1], [0.51, 4.99, 40.32], [-7.26, 12.54, 40.28], [3.05, 6.81, 39.03], [-1.28, 7.23, 39.3], [-0.07, 3.81, 39.14], [-7.02, 11.86, 38.51], [-5.27, 14.47, 38.39], [0.14, 6.84, 38.2], [0.91, 5.26, 38.52], [-0.38, 0.79, 38.32], [-6.12, 13.21, 37.54], [0.99, 8.14, 37.45], [2.36, 4.76, 37.66], [3.58, 8.93, 37.59], [-0.64, 5.4, 37.52], [0.22, 2.95, 36.68], [3.25, 5.96, 36.72], [2.64, 7.65, 36.72], [-0.66, 5.4, 35.84], [1.18, 8.02, 35.72], [-6.16, 13.24, 35.74], [3.57, 8.93, 35.81], [2.34, 4.6, 35.86], [0.3, 6.73, 34.97], [-5.28, 14.48, 34.9], [-0.39, 0.78, 35.0], [0.89, 5.04, 35.0], [-7.05, 11.97, 34.87], [2.96, 6.86, 34.41], [-1.29, 7.21, 34.3], [-0.07, 3.73, 34.25], [-7.13, 12.13, 33.17], [-4.96, 14.46, 33.06], [0.08, 6.76, 33.18], [0.73, 4.98, 33.17], [-0.32, 0.8, 33.2], [-5.97, 13.2, 32.33], [0.93, 8.04, 32.36], [2.21, 4.52, 32.25], [3.67, 8.95, 32.34], [-0.75, 5.48, 32.34], [0.18, 2.94, 31.86], [3.24, 5.9, 32.19], [2.59, 7.62, 32.04], [-2.68, 11.2, 40.69], [-5.76, 5.7, 40.34], [-2.21, 3.0, 40.6], [-4.11, 6.32, 40.43], [0.26, 9.63, 40.62], [-1.37, 12.01, 39.92], [-1.31, 4.35, 40.27], [-2.4, 6.0, 40.1], [-1.31, 10.12, 40.32], [1.81, 9.97, 40.28], [-4.22, 4.24, 39.03], [-3.1, 12.36, 39.3], [-1.88, 8.94, 39.14], [2.05, 9.29, 38.51], [-1.64, 4.2, 38.39], [-1.68, 11.98, 38.2], [-0.9, 10.39, 38.52], [-2.19, 5.92, 38.32], [-2.49, 2.94, 37.54], [-6.27, 5.58, 37.45], [0.55, 9.9, 37.66], [-3.68, 6.36, 37.59], [-2.46, 10.53, 37.52], [-1.6, 8.09, 36.68], [-4.01, 3.39, 36.72], [-4.62, 5.08, 36.72], [-2.46, 10.56, 35.86], [-6.04, 5.51, 35.7], [-2.57, 2.93, 35.75], [-3.76, 6.36, 35.79], [0.56, 9.71, 35.89], [-1.47, 11.88, 34.98], [-1.69, 4.19, 34.97], [-2.24, 5.91, 35.06], [-0.91, 10.16, 35.1], [2.07, 9.28, 34.88], [-4.36, 4.22, 34.4], [-3.06, 12.34, 34.25], [-1.88, 8.89, 34.29], [2.1, 9.17, 33.18], [-1.5, 4.16, 33.2], [-1.62, 11.9, 33.22], [-0.98, 10.16, 33.35], [-2.15, 5.95, 33.3], [-2.34, 2.87, 32.34], [-6.2, 5.46, 32.37], [0.44, 9.7, 32.51], [-3.6, 6.4, 32.45], [-2.39, 10.6, 32.35], [-1.6, 8.03, 31.9], [-3.98, 3.38, 32.12], [-4.54, 4.96, 32.11], [-9.94, 8.63, 40.69], [-7.57, 10.84, 40.34], [-4.02, 8.14, 40.6], [-5.92, 11.45, 40.43], [-7.0, 7.06, 40.62], [-8.64, 9.44, 39.92], [-3.12, 9.49, 40.27], [-4.21, 11.13, 40.1], [-8.57, 7.55, 40.32], [-5.45, 7.41, 40.28], [-6.03, 9.37, 39.03], [0.53, 2.1, 39.3], [-3.7, 14.07, 39.14], [-5.21, 6.72, 38.51], [-3.46, 9.34, 38.39], [-8.94, 9.41, 38.2], [-8.16, 7.82, 38.52], [-4.01, 11.06, 38.32], [-4.3, 8.07, 37.54], [-8.09, 10.71, 37.45], [-6.71, 7.33, 37.66], [-5.5, 11.49, 37.59], [-9.72, 7.97, 37.52], [-3.41, 13.22, 36.68], [-5.83, 8.53, 36.72], [-6.44, 10.21, 36.72], [-9.71, 8.0, 35.81], [-7.84, 10.62, 35.69], [-4.36, 8.1, 35.76], [-5.55, 11.51, 35.79], [-6.73, 7.19, 35.84], [-8.73, 9.34, 34.91], [-3.49, 9.35, 34.95], [-4.02, 11.08, 35.07], [-8.16, 7.63, 34.95], [-5.25, 6.85, 34.85], [-6.01, 9.39, 34.27], [0.55, 2.08, 34.22], [-3.66, 14.0, 34.21], [-5.3, 6.96, 33.14], [-3.27, 9.31, 33.16], [-8.89, 9.35, 33.12], [-8.39, 7.49, 33.06], [-3.91, 11.06, 33.27], [-4.14, 8.03, 32.26], [-8.05, 10.62, 32.25], [-6.85, 7.05, 32.22], [-5.45, 11.45, 32.6], [-9.8, 8.16, 32.21], [-3.21, 13.04, 31.75], [-5.8, 8.42, 31.83], [-6.41, 10.09, 31.88]], "largest_force_eV_per_A": 0.056}, "notes_on_the_results": {"warnings": ["Th₃Sb₄'s bare levels, and so the dipole, are those of its partly filled plane, and may be far from a real surface's. So may the line-up, where the crystals hardly bond.", "The Fermi level has reached r²SCAN's own conduction band, whose carriers hold it back, so the barriers are less sure. The edges are read just behind the relaxed atoms.", "A negative barrier's size isn't reliable, since the edges were corrected after the charge had settled, and the k-mesh misses the band's extremum. It means that there is little or no barrier, and that the other is about the gap.", "ScB₁₂ has few states at its Fermi level, which its faces, strain or doping can therefore move, and it's calculated without spin–orbit coupling.", "The joined cell has rearranged, moving an atom of Sb in Th₃Sb₄ by 2.3 Å, and another search could end elsewhere."]}, "run_times": ["structure search with the learned potential PET-MAD and D3 (254 atoms): 1,087 s on 16 vCPUs (AMD EPYC).", "r²SCAN+rVV10 potentials and edges of a bulk crystal in our DFT code (14 atoms): 9 s on 16 vCPUs (AMD EPYC).", "HSE06 band edges of a bulk crystal in our DFT code (14 atoms): 110 s on 16 vCPUs (Intel Xeon).", "r²SCAN+rVV10 relaxation of a slab in our DFT code, 5 runs (98 to 254 atoms): 152 to 2,774 s each on 16 vCPUs (AMD EPYC, Intel Xeon).", "r²SCAN+rVV10 single point of a slab in our DFT code, 3 runs (98 to 254 atoms): 445 to 777 s each on 60 vCPUs (Intel Xeon).", "r²SCAN+rVV10 single point of a slab in our DFT code, 2 runs (156 atoms): 154 to 221 s each on 16 vCPUs (Intel Xeon)."]}